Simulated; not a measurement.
{"series": "Paramagnetic pairs with Fe on a site of Ga in wurtzite GaN, at the charge +1", "what_changes": "its partner (a small v is a vacancy)", "about": "These values are gathered from the members' own records, and the series may have further members that aren't given here. A pair of members is compared in the methods that have both. The methods disagree on it if two put it in opposite orders, each by more than any stated margin, and it's otherwise too close to tell if one is within that margin. Signs are counted likewise. A percentage is null where the mean size is within the margin. Agreement between methods doesn't show that they're right.", "quantities": [{"quantity": "the principal hyperfine coupling of ⁶⁹Ga, for the shell and along the axis where it's largest in HSE06, in MHz", "methods_and_checks": ["These are calculated by DFT in VASP, in HSE06, a dielectric-dependent PBE0, r²SCAN and PBEsol, all at HSE06's static structure, with no spin–orbit coupling. Even in the hybrids, a small isotropic part can be off by tens of per cent or more for that reason, as each record's tests on radicals show. Each cell has one k-point. For the same spin density a coupling goes as 1/S. Against measured couplings, HSE06's median error in size was 7% for nuclei other than transition-metal guests' own, which passed our check, and 39% for those, which missed it: d³ and d⁵ ions were too small, and the d⁷ and d⁸ ions of Co, Ni and Cu too large."], "members": [{"member": "As_N, S = 2", "note": "has opposed spins", "HSE06": 13.2, "DD-PBE0": 14.1, "r²SCAN": 15.1, "PBEsol": 18.9}, {"member": "B_Ga, S = 3", "note": "another state is lower", "HSE06": -16.8, "DD-PBE0": -16.2, "r²SCAN": -17.1, "PBEsol": -13.8}, {"member": "Be_Ga, S = 3/2", "note": "has opposed spins", "HSE06": 45.9, "DD-PBE0": 43.5, "r²SCAN": 47.9, "PBEsol": 45.8}, {"member": "Be_i, S = 2", "HSE06": 14.6, "DD-PBE0": 15.7, "r²SCAN": 18.0, "PBEsol": 21.1}, {"member": "Ca_Ga, S = 5/2", "note": "another state is close", "HSE06": -19.5, "DD-PBE0": -18.8, "r²SCAN": -18.7, "PBEsol": -11.8}, {"member": "Cd_Ga, S = 5/2", "note": "another state is close", "HSE06": 18.4, "DD-PBE0": 17.7, "r²SCAN": 18.6, "PBEsol": 19.2}, {"member": "F_N, S = 2", "HSE06": 17.5, "DD-PBE0": 18.6, "r²SCAN": 19.7, "PBEsol": 22.0}, {"member": "Ge_Ga, S = 5/2", "HSE06": 8.95, "DD-PBE0": 9.84, "r²SCAN": 10.3, "PBEsol": 13.7}, {"member": "H_i, S = 5/2", "HSE06": 16.1, "DD-PBE0": 17.2, "r²SCAN": 20.1, "PBEsol": 22.5}, {"member": "In_Ga, S = 2", "HSE06": 16.7, "DD-PBE0": 15.7, "r²SCAN": 15.8, "PBEsol": 14.8}, {"member": "Li_Ga, S = 3", "note": "has opposed spins", "HSE06": -18.0, "DD-PBE0": -17.3, "r²SCAN": -17.8, "PBEsol": -12.9}, {"member": "Li_i, S = 5/2", "HSE06": 8.23, "DD-PBE0": 9.11, "r²SCAN": 9.51, "PBEsol": 12.8}, {"member": "N_i, S = 5/2", "note": "another state is lower", "HSE06": 29.6, "DD-PBE0": 31.0, "r²SCAN": 36.1, "PBEsol": 40.1}, {"member": "O_N, S = 5/2", "HSE06": 8.87, "DD-PBE0": 9.68, "r²SCAN": 9.97, "PBEsol": 13.2}, {"member": "P_N, S = 2", "note": "has opposed spins", "HSE06": 13.2, "DD-PBE0": 14.0, "r²SCAN": 15.1, "PBEsol": 18.9}, {"member": "S_N, S = 5/2", "HSE06": 9.67, "DD-PBE0": 10.5, "r²SCAN": 11.2, "PBEsol": 14.4}, {"member": "Sc_Ga, S = 2", "HSE06": 22.6, "DD-PBE0": 18.9, "r²SCAN": 17.7, "PBEsol": 11.6}, {"member": "Si_Ga, S = 5/2", "HSE06": 9.18, "DD-PBE0": 10.1, "r²SCAN": 10.4, "PBEsol": 14.1}, {"member": "Sn_Ga, S = 5/2", "HSE06": 9.12, "DD-PBE0": 9.97, "r²SCAN": 10.6, "PBEsol": 13.8}, {"member": "v_N, S = 5/2", "HSE06": 24.3, "DD-PBE0": 25.7, "r²SCAN": 30.4, "PBEsol": 29.3}], "agreement": {"margin": 1.0, "all methods": {"on_each_member's_sign": {"agree": 20, "disagree": 0}, "on_each_pair's_order": {"agree": 144, "disagree": 20, "too_close_to_tell": 26}}, "DD-PBE0 against HSE06": {"on_each_member's_sign": {"agree": 20, "disagree": 0}, "on_each_pair's_order": {"agree": 169, "disagree": 0, "too_close_to_tell": 21}, "mean_difference": 0.359, "mean_absolute_difference_as_percent_of_the_mean_size": 6.7, "mean_absolute_difference_in_changes_between_members_as_percent_of_their_mean_size": 7.2}, "r²SCAN against HSE06": {"on_each_member's_sign": {"agree": 20, "disagree": 0}, "on_each_pair's_order": {"agree": 160, "disagree": 4, "too_close_to_tell": 26}, "mean_difference": 1.55, "mean_absolute_difference_as_percent_of_the_mean_size": 12.7, "mean_absolute_difference_in_changes_between_members_as_percent_of_their_mean_size": 15.4}, "PBEsol against HSE06": {"on_each_member's_sign": {"agree": 20, "disagree": 0}, "on_each_pair's_order": {"agree": 144, "disagree": 20, "too_close_to_tell": 26}, "mean_difference": 3.79, "mean_absolute_difference_as_percent_of_the_mean_size": 29.9, "mean_absolute_difference_in_changes_between_members_as_percent_of_their_mean_size": 25.2}}}, {"quantity": "the principal hyperfine coupling of ¹⁴N, for the shell and along the axis where it's largest in HSE06, in MHz", "methods_and_checks": ["These are calculated by DFT in VASP, in HSE06, a dielectric-dependent PBE0, r²SCAN and PBEsol, all at HSE06's static structure, with no spin–orbit coupling. Even in the hybrids, a small isotropic part can be off by tens of per cent or more for that reason, as each record's tests on radicals show. Each cell has one k-point. For the same spin density a coupling goes as 1/S. Against measured couplings, HSE06's median error in size was 7% for nuclei other than transition-metal guests' own, which passed our check, and 39% for those, which missed it: d³ and d⁵ ions were too small, and the d⁷ and d⁸ ions of Co, Ni and Cu too large."], "members": [{"member": "As_N, S = 2", "note": "has opposed spins", "HSE06": 5.33, "DD-PBE0": 5.26, "r²SCAN": 6.81, "PBEsol": 4.61}, {"member": "B_Ga, S = 3", "note": "another state is lower", "HSE06": 17.8, "DD-PBE0": 17.1, "r²SCAN": 21.3, "PBEsol": 12.8}, {"member": "Be_Ga, S = 3/2", "note": "has opposed spins", "HSE06": 15.4, "DD-PBE0": 15.2, "r²SCAN": 17.0, "PBEsol": 13.6}, {"member": "Be_i, S = 2", "HSE06": 5.55, "DD-PBE0": 5.72, "r²SCAN": 6.78, "PBEsol": 6.2}, {"member": "Ca_Ga, S = 5/2", "note": "another state is close", "HSE06": 19.4, "DD-PBE0": 17.9, "r²SCAN": 19.2, "PBEsol": 9.45}, {"member": "Cd_Ga, S = 5/2", "note": "another state is close", "HSE06": 15.0, "DD-PBE0": 13.0, "r²SCAN": 11.9, "PBEsol": 6.39}, {"member": "F_N, S = 2", "HSE06": 3.17, "DD-PBE0": 3.26, "r²SCAN": 4.78, "PBEsol": 3.11}, {"member": "Ge_Ga, S = 5/2", "HSE06": 6.88, "DD-PBE0": 6.77, "r²SCAN": 8.24, "PBEsol": 6.1}, {"member": "H_i, S = 5/2", "HSE06": 7.88, "DD-PBE0": 7.98, "r²SCAN": 9.45, "PBEsol": 8.28}, {"member": "In_Ga, S = 2", "HSE06": 7.45, "DD-PBE0": 7.28, "r²SCAN": 8.47, "PBEsol": 6.46}, {"member": "Li_Ga, S = 3", "note": "has opposed spins", "HSE06": 15.9, "DD-PBE0": 14.8, "r²SCAN": 17.4, "PBEsol": 9.03}, {"member": "Li_i, S = 5/2", "HSE06": 7.04, "DD-PBE0": 6.96, "r²SCAN": 8.44, "PBEsol": 6.39}, {"member": "N_i, S = 5/2", "note": "another state is lower", "HSE06": 21.0, "DD-PBE0": 19.7, "r²SCAN": 22.3, "PBEsol": 16.0}, {"member": "O_N, S = 5/2", "HSE06": 6.88, "DD-PBE0": 6.76, "r²SCAN": 8.28, "PBEsol": 6.06}, {"member": "P_N, S = 2", "note": "has opposed spins", "HSE06": 5.63, "DD-PBE0": 5.56, "r²SCAN": 7.14, "PBEsol": 4.85}, {"member": "S_N, S = 5/2", "HSE06": 5.81, "DD-PBE0": 5.65, "r²SCAN": 7.11, "PBEsol": 4.83}, {"member": "Sc_Ga, S = 2", "HSE06": 10.3, "DD-PBE0": 10.2, "r²SCAN": 11.7, "PBEsol": 9.22}, {"member": "Si_Ga, S = 5/2", "HSE06": 7.2, "DD-PBE0": 7.1, "r²SCAN": 8.59, "PBEsol": 6.49}, {"member": "Sn_Ga, S = 5/2", "HSE06": 7.24, "DD-PBE0": 7.22, "r²SCAN": 8.55, "PBEsol": 6.85}, {"member": "v_N, S = 5/2", "HSE06": 6.44, "DD-PBE0": 6.29, "r²SCAN": 7.73, "PBEsol": 5.6}], "agreement": {"margin": 1.0, "all methods": {"on_each_member's_sign": {"agree": 20, "disagree": 0}, "on_each_pair's_order": {"agree": 125, "disagree": 4, "too_close_to_tell": 61}}, "DD-PBE0 against HSE06": {"on_each_member's_sign": {"agree": 20, "disagree": 0}, "on_each_pair's_order": {"agree": 150, "disagree": 0, "too_close_to_tell": 40}, "mean_difference": -0.38, "mean_absolute_difference_as_percent_of_the_mean_size": 4.2, "mean_absolute_difference_in_changes_between_members_as_percent_of_their_mean_size": 10.2}, "r²SCAN against HSE06": {"on_each_member's_sign": {"agree": 20, "disagree": 0}, "on_each_pair's_order": {"agree": 147, "disagree": 1, "too_close_to_tell": 42}, "mean_difference": 1.19, "mean_absolute_difference_as_percent_of_the_mean_size": 15.4, "mean_absolute_difference_in_changes_between_members_as_percent_of_their_mean_size": 15.8}, "PBEsol against HSE06": {"on_each_member's_sign": {"agree": 20, "disagree": 0}, "on_each_pair's_order": {"agree": 126, "disagree": 4, "too_close_to_tell": 60}, "mean_difference": -2.25, "mean_absolute_difference_as_percent_of_the_mean_size": 23.9, "mean_absolute_difference_in_changes_between_members_as_percent_of_their_mean_size": 52.2}}}]}